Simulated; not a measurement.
{"formula": "W6Mn7", "space_group": "R-3m", "property": "orbital make-up of the electronic states", "method": {"name": "r²SCAN, with Löwdin's projections of the states", "program": "our DFT code", "known_error": "In our tests on 61 crystals, our DFT code and VASP agreed within 0.05 eV on a centre and 1 point on a share nine times in ten, but another choice of orbitals often changes a share by 10 to 60% of itself, and typically moves a centre by 0.1 eV, or by 0.3 for an early metal's d and 0.7 for a metal's p."}, "notes": ["Our DFT code projects the states on free atoms' orbitals, made orthogonal by Löwdin's method, and our own script averages over energy, so counts and shares are approximate.", "A shell's centre is the mean energy of the middle 80% of its filled states, over all its element's atoms, and its marks are the means around their 10% and 90% points. Its count includes its share of the bonds, so a formally empty shell has one too.", "Energies are from the Fermi level, and states are counted down to −12 eV, or −17 for W 5d. A shell may have gaps between its marks, so its centre is a mean and needn't be a level. Weight in a distant band can pull a mark far out, and the centre too.", "Densities of states are of both spins, and are converged to about 5%, except beside narrow peaks and in dips. Those at the Fermi level are averaged over about 0.1 eV, so beside a steep edge they take in its tail.", "The rest of the states lies in shells that aren't named, such as most elements' outer s, or in no orbital, as between the atoms. Most metals' empty p shells aren't projected on, so their neighbours' counts and shares take in part of that weight.", "These states are calculated without spin–orbit coupling, which would split W 5d.", "The remaining notes are on the crystal's structure and ground state.", "r²SCAN can give a metal moments that are too large, or that the real one lacks, and can choose the wrong order."], "caution": "The crystal's structure or ground state is in some doubt; see the notes after the results.", "structure": {"cell": {"a": 4.844, "c": 26.337}, "sites": [["W", "6c", 0, 0, 0.1635], ["W", "6c", 0, 0, 0.3518], ["W", "6c", 0, 0, 0.452], ["Mn", "3a", 0, 0, 0], ["Mn", "18h", 0.1616, 0.8384, 0.7426]], "relaxed_in": "r²SCAN", "starting_structure": "a guess, made by putting other elements into another crystal's structure, and relaxing or resizing it with learned potentials"}, "values": {"filled_shells": {"W 5d": {"electrons_per_atom": 5.0, "centre_eV": -2.7, "lower_mark_eV": -5.0, "upper_mark_eV": -0.7}, "Mn 3d": {"electrons_per_atom": 5.7, "centre_eV": -2.69, "lower_mark_eV": -4.6, "upper_mark_eV": -0.8}}, "states_at_the_fermi_level_per_eV_per_atom": 0.7, "mean_states_per_eV_per_atom_in_ranges_from_the_fermi_level": {"−1.5 to 0 eV": 0.95, "−0.3 to 0 eV": 0.72, "0 to 0.3 eV": 0.76, "0 to 1.5 eV": 0.9}, "shares_at_the_fermi_level_percent": {"Mn 3d": 51, "W 5d": 41, "the rest": 8}, "states_at_the_fermi_level_per_eV_per_atom_of_its_element": {"W 5d": 0.63, "Mn 3d": 0.66}}, "ground_state": {"method": "r²SCAN", "program": "our DFT code", "energy_above_hull_meV_per_atom": 101, "magnetic_order": "antiferromagnetic"}, "notes_on_the_results": {"notes": ["Within 1.5 eV of the Fermi level the density of states, per eV and atom and averaged over about 0.1 eV, is highest (1.18) at the lower end of that range. Within 1.5 eV of the Fermi level it is lowest (0.68) at −0.10 eV.", "The remaining notes are on the crystal's structure and ground state.", "In its magnetic order, a distortion strains the crystal by up to 0.5% and shifts atoms by up to 0.05 Å, which is averaged out in the structure that is given."]}, "run_times": {"this_property": ["Our DFT code, r²SCAN single point with density of states (26 atoms, 140 k-points, 1,008-point k-mesh for the density of states, spin-polarised): 8.6 min on 16 vCPUs (Intel Xeon)."]}}